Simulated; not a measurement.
{"series": "Adsorption of BCl3 on monoclinic HfO₂(-111)", "what_changes": "how the surface is ended", "about": "These values are gathered from the members' own records, and the series may have further members that aren't given here. A pair of members is compared in the methods that have both. The methods disagree on it if two put it in opposite orders, each by more than any stated margin, and it's otherwise too close to tell if one is within that margin. Signs are counted likewise. A percentage is null where the mean size is within the margin. Agreement between methods doesn't show that they're right.", "quantities": [{"quantity": "adsorption energy, in eV", "methods_and_checks": ["Plane-wave PAW DFT, with one adsorbate in a periodic slab's cell. A learned potential proposed the poses, r²SCAN+rVV10 relaxed the best, and the other functionals took its lowest structure, which they relaxed again on metals and left as it was elsewhere, so another form may be lower in them. Each value is for the lowest structure found in which the adsorbate stays whole, counted from the clean slab and the free adsorbate, and is negative for binding. A member that reacted in every start, or in effect in its lowest structure, is missing. Reactions weren't searched for and no barrier was calculated, so a member with no remark on a lower product may be only metastable too. Members can also differ in their cell, as each one's coverage shows, and unlike surfaces in their slab's thickness and in how fully they're ended."], "members": [{"member": "bare monoclinic HfO₂(-111)", "note": "0.8 per nm²; B bonded to the surface's O at 1.37 Å; its class is unchecked against measurements", "r²SCAN+rVV10": -2.95, "rev-vdW-DF2": -2.57, "RPBE-D3": -2.29, "HSE06-D3": -3.12, "ωB97M-V": -3.07}, {"member": "chlorinated monoclinic HfO₂(-111), with 2.3 terminal Cl and 6.9 bridging Cl per nm²", "note": "0.8 per nm²; no bond to the surface; its class is unchecked against measurements", "r²SCAN+rVV10": -0.35, "rev-vdW-DF2": -0.31, "RPBE-D3": -0.3, "HSE06-D3": -0.45, "ωB97M-V": -0.41}, {"member": "fluorinated monoclinic HfO₂(-111), with 18.3 F per nm²", "note": "0.8 per nm²; no bond to the surface; counted from a metastable form of the clean slab; its class is unchecked against measurements", "r²SCAN+rVV10": -0.44, "rev-vdW-DF2": -0.32, "RPBE-D3": -0.29, "HSE06-D3": -0.51, "ωB97M-V": -0.48}, {"member": "hydroxylated monoclinic HfO₂(-111), with 2.3 terminal OH and 2.3 bridging OH per nm²", "note": "0.8 per nm²; Cl bonded to the surface's Hf at 2.62 Å, hydrogen-bonded, with 1 O–H bond of the slab opened; its class is unchecked against measurements", "r²SCAN+rVV10": -2.38, "rev-vdW-DF2": -2.06, "RPBE-D3": -1.85, "HSE06-D3": -2.5, "ωB97M-V": -2.46}, {"member": "hydroxylated monoclinic HfO₂(-111), with 2.3 terminal OH, 2.3 bridging OH and 2.3 H₂O per nm²", "note": "0.8 per nm²; B bonded to the surface's O at 1.36 Å, hydrogen-bonded, with 1 B–Cl bond much stretched, with 1 O–H bond of the slab opened; its class is unchecked against measurements; its own record has a doubt", "r²SCAN+rVV10": -2.09, "rev-vdW-DF2": -1.81, "RPBE-D3": -1.65, "HSE06-D3": -2.2, "ωB97M-V": -2.18}], "agreement": {"margin": 0.05, "all methods": {"on_each_member's_sign": {"agree": 5, "disagree": 0}, "on_each_pair's_order": {"agree": 9, "disagree": 0, "too_close_to_tell": 1}}, "rev-vdW-DF2 against r²SCAN+rVV10": {"on_each_member's_sign": {"agree": 5, "disagree": 0}, "on_each_pair's_order": {"agree": 9, "disagree": 0, "too_close_to_tell": 1}, "mean_difference": 0.228, "mean_absolute_difference_as_percent_of_the_mean_size": 13.9, "mean_absolute_difference_in_changes_between_members_as_percent_of_their_mean_size": 12.3}, "RPBE-D3 against r²SCAN+rVV10": {"on_each_member's_sign": {"agree": 5, "disagree": 0}, "on_each_pair's_order": {"agree": 9, "disagree": 0, "too_close_to_tell": 1}, "mean_difference": 0.366, "mean_absolute_difference_as_percent_of_the_mean_size": 22.3, "mean_absolute_difference_in_changes_between_members_as_percent_of_their_mean_size": 22.4}, "HSE06-D3 against r²SCAN+rVV10": {"on_each_member's_sign": {"agree": 5, "disagree": 0}, "on_each_pair's_order": {"agree": 10, "disagree": 0}, "mean_difference": -0.114, "mean_absolute_difference_as_percent_of_the_mean_size": 6.9, "mean_absolute_difference_in_changes_between_members_as_percent_of_their_mean_size": 3.1}, "ωB97M-V against r²SCAN+rVV10": {"on_each_member's_sign": {"agree": 5, "disagree": 0}, "on_each_pair's_order": {"agree": 10, "disagree": 0}, "mean_difference": -0.078, "mean_absolute_difference_as_percent_of_the_mean_size": 4.8, "mean_absolute_difference_in_changes_between_members_as_percent_of_their_mean_size": 2.7}}}]}